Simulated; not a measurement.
{"capacitor": "A film of polar (Pca2₁) Hf₀.₅Zr₀.₅O₂ (111), 6 cation planes thick, at the polar bulk's lattice, between Ru(0001) electrodes, polarised upwards, with one added O atom just under cation plane 3 (by its place in the cubic fluorite)", "model": "It's a periodic stack at 0 K, which starts as one domain with abrupt, coherent interfaces, though the search may move their outermost anions. One slab of the electrode joins the film's top to the next image's bottom, which shorts the capacitor. The cell's area is 45.3 Å², each plane has 4 of the film's cations, and the electrodes are strained onto it. The alloy is one ordered arrangement, with the same composition in every layer, so its gap can differ from a random alloy's. Unless a change is named, the film starts stoichiometric, with each face ending in a whole plane of O, one for each outermost cation. Its polar axis is at about 55° to its normal. Polarisation is counted from the cubic fluorite's, with every O kept between its two planes of cations.", "method": "Plane-wave PAW DFT in VASP 6.6.1 at 520 eV, with 4 irreducible k-points, Gaussian smearing of 0.15 eV and no spin. For each face the learned potential PET-MAD proposed structures, from a basin-hopping search of the registry and the outermost atoms' places, at one orientation of the electrode. Where it found several low ones, they were ranked by three DFT steps each, in a film of 4 cation planes whose middle was held as in the bulk. The whole stack's atoms and its third cell vector were then relaxed in r²SCAN+rVV10, with PET-MAD proposing the steps. Every other method is a single point on that structure. In that relaxed stack PET-MAD tried 24 places for the atom. Its lowest was relaxed in r²SCAN+rVV10, as a neutral cell. The defect repeats every 45 Å² (2.2×10¹⁴ cm⁻²), with its nearest image 7.1 Å away. A defect can trade electrons with the electrodes, and a charged one is then a sheet of charge, which can cost more than a dilute one would. The O comes from O₂ at 0 K, with no zero-point energy or correction of the molecule's binding. Where atoms took each other's sites, the defect is given where it ended. The bands' shifts are those of the electrostatic potential at the cations. A barrier is the distance from the Fermi level to the film's band edge, extrapolated to its outermost cations along the straight line of the electrostatic potential at its middle's atoms, whose slope is the field. In a polar (001) fluorite that line is fitted with a tail from each face, which falls to 31% a plane, so its field is the one that the middle would have without the faces' distortions. r²SCAN+rVV10's edges are those of a crystal that repeats the film's middle, on a Γ-centred mesh and without spin–orbit coupling. A layer's offset is null where it lacks a fifth or more of the bulk's anions.", "known_errors": "These energies have no measured values to be checked against. Faces of nearly the same energy can have very different barriers, and the search can miss a lower one. Between HfO₂, Hf₀.₅Zr₀.₅O₂ and ZrO₂ on one electrode, beyond the usual shift between those films, 30% of the barriers differed by over 0.25 eV (14% of their mean), and the worst by 2.5 eV, which can reverse the change on switching. So such a difference may come from the face that was found, and not from the film or electrode.", "numerical_checks": "The relaxation took 10 DFT points, and left a largest force of 0.028 eV/Å. A single point with spin ended with no moment over 0.05 µB.", "doubts": ["Some of these results are doubtful; see the notes after them."], "the_film's_bulk": {"lattice": "stress-free", "atoms_in_its_cell": 12, "that_cell's_r²SCAN+rVV10_edges_A": [5.245, 5.035, 5.057], "angles_deg": [90.0, 90.0, 90.0], "gaps_eV": {"r²SCAN+rVV10": 4.59, "PBEsol": 4.03, "LDA": 3.97, "RPBE": 4.14, "TASK": 5.33, "HSE06": 5.75}, "the_polar_phase's_r²SCAN+rVV10_polarisation_across_the_film_uC_per_cm2": 31.9, "its_PBEsol_optical_permittivity": 5.31}, "the_electrodes": {"crystal": "hcp Ru", "face": "Ru(0001)", "r²SCAN+rVV10_bulk_a_b_c_A": [2.699, 2.699, 4.255], "principal_strains_to_fit_the_film_percent": [2.6, -0.1], "atomic_planes": 6, "atoms_in_its_first_plane": {"Ru": 7}}, "without_the_defect": {"outcome": "It stays polar, with 109% of the bulk's polarisation across its middle.", "r²SCAN+rVV10_barriers_at_the_bottom_and_top_eV": {"for_electrons": [1.82, 2.02], "for_holes": [2.77, 2.56]}, "r²SCAN+rVV10_upward_field_MV_per_cm": 1.4}, "r²SCAN+rVV10_surroundings": {"the_moved_or_added_atom": {"height_above_the_bottom_cation_plane_A": 4.14, "its_nearest_atoms_A": "Hf 2.02; Hf 2.07; Zr 2.25; O 2.50; O 2.58; O 2.64; O 2.72; O 2.76", "Bader_charge_e": -1.32}, "electrons_that_the_electrode's_own_atoms_gain_at_the_bottom_and_top_by_Bader": [-0.71, -0.05], "cation_planes_from_the_bottom": {"height_A": [0.0, 2.95, 5.9, 8.85, 11.81, 14.74], "cations'_offset_above_their_layer's_anions_A": [0.41, 0.54, 0.23, 0.14, 0.16, 0.2], "that_offset_in_the_bulk_A": [0.17, 0.17, 0.17, 0.17, 0.17, 0.17], "states_at_the_Fermi_level_per_eV_and_cation": [0.031, 0.0012, 5.8e-05, 0.00029, 0.0055, 0.11], "cations'_mean_Bader_charge_e": [2.62, 2.67, 2.67, 2.67, 2.67, 2.53], "that_offset_without_the_defect_A": [0.16, 0.19, 0.18, 0.18, 0.18, 0.23], "the_defect's_shift_of_the_bands_against_the_Fermi_level_eV": [0.22, 0.39, 0.31, 0.19, 0.12, 0.04]}}, "r²SCAN+rVV10_structure": {"formula": "O49Hf12Zr12Ru42", "cell_A": [[-3.486, 6.227, 0.0], [-7.27, 0.0, 0.0], [2.423, 0.673, 31.024]], "only_these_atoms_are_printed": "those within 4.5 Å of the defect", "atoms_x_y_z_A": "Zr -6.91 6.12 -0.01; O -2.82 1.99 0.61; O -8.76 5.38 1.06; O -4.95 2.18 1.98; O -6.44 6.10 2.07; O -8.50 3.20 2.34; Hf -2.98 1.98 2.74; Zr -6.81 1.96 2.89; Zr -8.13 5.28 3.05; Hf -4.66 5.23 3.11; O -10.00 6.13 3.32; O -6.40 3.99 3.58; O -1.39 1.01 3.75; O -3.43 3.64 3.87; O -4.09 0.93 4.14; O -6.53 1.91 5.17; O -8.25 5.01 5.21; O -4.96 5.10 5.31; Hf -6.59 3.86 5.75; Zr -3.02 4.03 5.87; O -1.56 2.74 5.91; Hf -4.90 0.80 5.99; Zr -1.12 0.83 6.00; O -10.13 5.97 6.54; O -4.65 2.88 6.61; O -3.00 0.41 6.78; O -5.06 0.87 8.20"}, "notes_on_the_results": {"doubts": ["Atoms near the defect ended up to 1.7 Å from their sites, so the energy includes their moving, and it may be spread over several sites.", "Atoms of the film over 6 Å from the defect moved by up to 1.2 Å, so the energy includes a change in the film itself.", "At one face or both, the electrode's atoms moved by a median of up to 1.1 Å against the film, so the energy includes its sliding or rearranging."]}, "run_times": ["r²SCAN+rVV10 relaxation of the film's bulk crystal in VASP (12 atoms): 830 s on 32 vCPUs (AMD EPYC).", "r²SCAN+rVV10, PBEsol, LDA, RPBE, TASK band edges of the film's bulk crystal in VASP (12 atoms): 117 s on 32 vCPUs (AMD EPYC).", "HSE06 band edges of the film's bulk crystal in VASP (12 atoms): 3,415 s on 32 vCPUs (AMD EPYC).", "r²SCAN+rVV10 Berry phases and PBEsol optical permittivity of the film's bulk crystal in VASP (12 atoms): 938 s on 32 vCPUs (AMD EPYC).", "r²SCAN+rVV10 relaxation of an electrode's bulk crystal in VASP (2 atoms): 217 s on 16 vCPUs (AMD EPYC).", "r²SCAN+rVV10 relaxation and single points of a molecule in VASP (2 atoms): 313 s on 16 vCPUs (AMD EPYC).", "search for an interface's structure with the learned potential PET-MAD, 2 runs (78 atoms): 348 to 415 s each on 32 vCPUs (AMD EPYC).", "first relaxation of a capacitor with the learned potential PET-MAD, 5 runs (90 to 114 atoms): 17 to 27 s each on 8 vCPUs (AMD EPYC, Intel Xeon).", "r²SCAN+rVV10 relaxation of a capacitor in VASP, with steps from PET-MAD, 8 runs (90 to 115 atoms): 1,007 to 4,087 s each on 32 vCPUs (AMD EPYC, Intel Xeon).", "search for a defect's site with the learned potential PET-MAD (114 atoms): 110 s on 32 vCPUs (Intel Xeon).", "r²SCAN+rVV10 single point of a capacitor in VASP, with Bader charges by critic2, 2 runs (114 to 115 atoms): 701 to 864 s each on 32 vCPUs (AMD EPYC, Intel Xeon).", "PBEsol, LDA, RPBE single points of a capacitor in VASP, 2 runs (114 to 115 atoms): 815 to 1,359 s each on 32 vCPUs (AMD EPYC).", "PBEsol single point of a capacitor in VASP, 2 runs (114 to 115 atoms): 962 to 1,480 s each on 32 vCPUs (AMD EPYC).", "r²SCAN+rVV10 single point of a capacitor with spin in VASP, 2 runs (114 to 115 atoms): 1,820 to 2,423 s each on 32 vCPUs (AMD EPYC, Intel Xeon).", "TASK single point of a capacitor in VASP (114 atoms): 727 s on 32 vCPUs (Intel Xeon).", "r²SCAN+rVV10 band edges and Berry phase of a crystal that repeats the film's middle in VASP (12 atoms): 73 s on 32 vCPUs (AMD EPYC)."]}